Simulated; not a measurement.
{"property": "nucleation of a metal on a surface: a small cluster, flat against heaped", "metal": "Cu", "atoms": 5, "substrate": "bare TiN(111), ending in Ti", "series": ["Cu clusters on bare TiN(111), ending in Ti, by the number of atoms", "Clusters of 5 atoms on bare TiN(111), ending in Ti, by the metal", "Clusters of 5 Cu atoms, by the substrate"], "slab": "The slab was cut from the bulk crystal, with 7 atomic layers, of which 4 are Ti. The lowest 3 are held at the bulk's places. A held layer of O covers its back. Its cell has 96 atoms. This slab's lowest state is magnetic in r²SCAN+rVV10, and more weakly so in RPBE, which wasn't checked against a measurement.", "method": "Plane-wave PAW DFT, with a dipole correction, a 3×3 k-mesh and 0.15 eV of Gaussian smearing, from which the energies are extrapolated to none. PBEsol (cutoff 510 eV) chose the structures. r²SCAN+rVV10 (570 eV) and RPBE (510 eV) relaxed those again wherever they give a value, with no wider search. All are on r²SCAN+rVV10's lattice. In the DFT code each final energy had a search for lower electronic states with collinear spins, which doesn't try every magnetic order. There is no spin–orbit, zero-point or thermal term, and no vibrations were calculated. The free atom is in each method's lowest state, which needn't be the real atom's.", "search": "The learned potentials PET-MAD-S v1.6.0 and PET-OMat-S v1.0.0 (with D3) and a third one relaxed 470 random, grown and altered starts, and any that split or came within 4.3 Å of its periodic image was dropped. PBEsol at 450 eV on a 2×2 k-mesh shifted off Γ began to relax 20 of their low structures, and went on with 8, of which 3 had the full settings. A potential also chose some of the relaxations' steps, but every structure here ends on DFT's own forces (at most 0.06 eV/Å, or 0.08 in the other relaxed methods).", "definitions": "A cluster is heaped if an atom sits on top of others, or stands over 1.2 Å above one and clearly further from the slab, so an upright one counts. Any other is called flat, and can be tilted, puckered or even three-dimensional. Either may be a saddle. One under which a bond of the slab has parted counts apart, as reacted. Reactions, alloying and defects weren't searched for. But for their difference, the energies are of the lower of flat and heaped, and a positive binding is a gain.", "known_errors": "This method missed our own marks against measurements. In r²SCAN+rVV10, dimers' binding on metals had a median error of 47% (0.09 eV; always guessing the measured median gives 34%), too strong in 6 of 14, with the right sign in 10 of 11 changes over 0.1 eV. Lone atoms' binding, nearly all on metals, had a median error of 26% (0.53 eV; always guessing the measured median gives 15%), too strong in 21 of 26, with the right sign in 48 of 62 changes over 0.1 eV. Whether the flat cluster of six is the lower gave the observed wetting in 50 of 59 pairs, and wrongly said 'wets' in 9 and 'does not wet' in 0, while guessing that metals alone are wetted gets 50. No nitride, silica or passivated face was among these. A search of twice the effort from another seed, on 25 random pairs of this sort, ended over 0.1 eV lower for 8 of 129 structures and as much higher for 1 (by at most 1.2 eV, or 11% of that one's binding against free atoms). It found 6 forms that the first hadn't, and missed 3. With a denser mesh (and a metal one layer thicker) or a wider sheet, the binding per atom of 12 clusters of four against free atoms moved by at most 0.09 eV (2%). Heaped less flat moved by at most 0.11 eV (10% of its mean size), but for one case whose new search missed the lowest heap, by 2.0 eV.", "doubts": ["Some of these results are doubtful; see the notes after them."], "energies_eV": {"heaped less flat, for the whole cluster (positive if flat is lower)": {"PBEsol": 1.26, "r²SCAN+rVV10": 1.2, "RPBE": 1.04}, "binding per atom, against lone adatoms": {"PBEsol": 0.26, "r²SCAN+rVV10": 0.29, "RPBE": 0.16}, "binding of the last atom, against a lone adatom": {"PBEsol": 0.37, "r²SCAN+rVV10": 0.37, "RPBE": 0.22}, "energy per atom over the bulk metal": {"PBEsol": -0.03, "r²SCAN+rVV10": 0.03, "RPBE": -0.21}, "binding per atom, against free atoms": {"PBEsol": 4.11, "r²SCAN+rVV10": 4.1, "RPBE": 3.25}, "binding against two clusters, of 3 and 2 atoms": {"PBEsol": 0.47, "r²SCAN+rVV10": 0.43, "RPBE": 0.26}}, "agreement_on_the_sign": {"heaped less flat, for the whole cluster (positive if flat is lower)": "all 3 methods agree", "binding per atom, against lone adatoms": "all 3 methods agree"}, "structures_in_PBEsol": {"surface_cell_ang": [[10.35, 0.0], [-5.17, 8.96]], "flat": {"shape": "planar", "raised_atoms": 0, "distances_between_neighbours_ang": [2.53, 2.54, 2.61, 2.62, 2.62, 2.63, 2.63], "each_atom's_nearest_in_the_slab_ang": ["Ti 2.39, Ti 2.67, Ti 2.74", "Ti 2.57, Ti 2.57, Ti 2.73", "Ti 2.39, Ti 2.67, Ti 2.74", "Ti 2.49, Ti 2.58, Ti 2.75", "Ti 2.49, Ti 2.57, Ti 2.74"], "heights_over_the_clean_slab's_highest_atom_but_H_ang": [1.93, 1.96, 1.93, 1.93, 1.93], "largest_move_of_a_slab_atom_but_H_ang": 0.05, "bader_charge_e": -2.74, "atoms'_Hirshfeld_moments_muB": [0.0, 0.0, 0.0, 0.0, 0.0], "moment_of_the_cell_muB": 1.8, "work_function_eV": 4.19, "binding_within_the_cluster_lifted_off_and_frozen_eV": 8.58, "binding_of_that_frozen_cluster_to_the_slab_eV": 11.95, "distance_to_its_periodic_image_ang": 5.8, "atoms_from_its_middle_ang": ["Cu -0.92 2.63 -0.01", "Cu -0.83 0.00 0.03", "Cu -0.92 -2.63 -0.01", "Cu 1.34 -1.31 0.00", "Cu 1.34 1.31 -0.01"], "nearest_slab_atoms_ang": ["Ti -0.18 1.48 -1.97", "Ti -0.18 -1.48 -1.97", "Ti 2.40 0.00 -1.95", "Ti -2.75 2.98 -1.93", "Ti -2.75 -2.98 -1.93", "Ti -2.74 0.00 -1.92", "Ti 2.40 2.97 -1.91", "Ti -0.19 -4.46 -1.92", "Ti -0.19 4.46 -1.92", "Ti 2.40 -2.98 -1.91", "N -1.93 -1.49 -3.04", "N -1.93 1.49 -3.04", "N 0.70 0.00 -3.07"]}, "heaped": {"shape": "three-dimensional", "raised_atoms": 1, "distances_between_neighbours_ang": [2.36, 2.36, 2.41, 2.56, 2.56, 2.57, 2.59, 2.59], "each_atom's_nearest_in_the_slab_ang": ["Ti 2.53, Ti 2.62, Ti 2.72", "Ti 2.51, Ti 2.53, Ti 2.79", "Ti 2.53, Ti 2.61, Ti 2.73", "Ti 3.86", "Ti 2.45, Ti 2.75, Ti 2.75"], "heights_over_the_clean_slab's_highest_atom_but_H_ang": [1.96, 1.93, 1.96, 3.83, 2.0], "largest_move_of_a_slab_atom_but_H_ang": 0.05, "bader_charge_e": -2.27, "atoms'_Hirshfeld_moments_muB": [0.0, 0.0, 0.0, 0.0, 0.0], "moment_of_the_cell_muB": 3.6, "work_function_eV": 4.24, "binding_within_the_cluster_lifted_off_and_frozen_eV": 8.8, "binding_of_that_frozen_cluster_to_the_slab_eV": 10.46, "distance_to_its_periodic_image_ang": 5.9, "atoms_from_its_middle_ang": ["Cu -1.04 0.76 -0.38", "Cu 1.17 2.05 -0.41", "Cu 1.18 -0.51 -0.37", "Cu -0.26 -0.46 1.49", "Cu -1.05 -1.83 -0.33"], "nearest_slab_atoms_ang": ["Ti -0.37 -0.65 -2.37", "Ti -0.38 2.32 -2.37", "Ti 2.21 0.83 -2.36", "Ti -2.93 0.83 -2.33", "Ti 2.20 -2.12 -2.32", "Ti -0.38 -3.61 -2.32", "Ti -2.92 -2.14 -2.32", "Ti 2.21 3.81 -2.30", "N 0.50 0.85 -3.47"]}}, "lone_adatom": {"binding_against_the_free_atom_eV": {"PBEsol": 3.85, "r²SCAN+rVV10": 3.82, "RPBE": 3.1}, "in_PBEsol": {"each_atom's_nearest_in_the_slab_ang": ["Ti 2.54, Ti 2.54, Ti 2.55"], "heights_over_the_clean_slab's_highest_atom_but_H_ang": [1.86], "largest_move_of_a_slab_atom_but_H_ang": 0.01, "bader_charge_e": -0.66, "atoms'_Hirshfeld_moments_muB": [0.1], "moment_of_the_cell_muB": 5.9, "work_function_eV": 4.43}}, "free_atom's_unpaired_electrons": {"PBEsol": 1.0, "r²SCAN+rVV10": 1.0, "RPBE": 1.0}, "bulk_metal_cohesive_energy_eV": {"PBEsol": 4.08, "r²SCAN+rVV10": 4.14, "RPBE": 3.04}, "clean_slab_in_PBEsol": {"work_function_eV": 4.6}, "other_runs": "Those of the lone adatom, the clean slab and the other references are in this pair's record of two atoms, and each smaller cluster's in its own.", "notes_on_the_results": {"doubts": ["With 5 Cu a learned potential gave a lower structure that came too near its periodic image, such as an endless chain, so a larger cell may hold a lower and longer shape.", "The program questioned the state or energy of the lone adatom in PBEsol (unconfirmed_state), the flat cluster of 4 in r²SCAN+rVV10 (unconfirmed_state), the flat cluster of 4 in RPBE (unconfirmed_state), the heaped cluster of 4 in r²SCAN+rVV10 (unconfirmed_state), the heaped cluster in r²SCAN+rVV10 (unconfirmed_state) and the heaped cluster in RPBE (unconfirmed_state).", "The clean slab is magnetic in PBEsol, r²SCAN+rVV10 and RPBE, which may be an artefact, and the energies there include whatever of that magnetism the metal quenches."]}, "run_times": ["relaxations with a learned potential, and not DFT, 5 runs (101 atoms): 2 to 13 s each on one shared H100.", "search for a cluster's structures on the learned potential PET-MAD-S v1.6.0 (101 atoms): 348 s on 8 vCPUs (AMD EPYC).", "search for a cluster's structures on the learned potential PET-OMat-S v1.0.0 (101 atoms): 525 s on 8 vCPUs (AMD EPYC).", "PBEsol points of a first look at a cluster, in the DFT code, 8 runs (101 atoms): 89 to 165 s each on 16 vCPUs (AMD EPYC).", "PBEsol points of a first look at a cluster (first steps chosen on PET-OMat-S v1.0.0, corrected to them), in the DFT code, 7 runs (101 atoms): 102 to 173 s each on 16 vCPUs (AMD EPYC).", "PBEsol points of a first look at a cluster (first steps chosen on PET-MAD-S v1.6.0, corrected to them), in the DFT code, 5 runs (101 atoms): 102 to 156 s each on 16 vCPUs (AMD EPYC).", "PBEsol points that relax a cluster (first steps chosen on PET-OMat-S v1.0.0, corrected to them), in the DFT code, 5 runs (101 atoms): 255 to 458 s each on 16 vCPUs (AMD EPYC).", "PBEsol points that relax a cluster, in the DFT code, 2 runs (101 atoms): 62 to 73 s each on 16 vCPUs (AMD EPYC).", "PBEsol points that relax a cluster, with the search for lower states (first steps chosen on PET-OMat-S v1.0.0, corrected to them), in the DFT code, 2 runs (101 atoms): 400 to 589 s each on 32 vCPUs (AMD EPYC).", "PBEsol points that relax a cluster, with the search for lower states, in the DFT code (101 atoms): 416 s on 32 vCPUs (AMD EPYC).", "r²SCAN+rVV10 points that relax a cluster, with the search for lower states (first steps chosen on PET-OMat-S v1.0.0, corrected to them), in the DFT code, 2 runs (101 atoms): 894 to 969 s each on 32 vCPUs (AMD EPYC).", "RPBE points that relax a cluster, with the search for lower states (first steps chosen on PET-OMat-S v1.0.0, corrected to them), in the DFT code, 2 runs (101 atoms): 541 to 833 s each on 32 vCPUs (AMD EPYC).", "PBEsol single points of a cluster lifted off its slab, with the search for lower states, in the DFT code, 2 runs (5 atoms): 27 to 28 s each on 8 vCPUs (AMD EPYC, Intel Xeon)."]}